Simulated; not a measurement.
{"property": "binding of a point defect to a dislocation", "host": "Mo", "host_structure": "bcc", "dislocation": "⟨100⟩ edge dislocation", "burgers_vector": "⟨100⟩, 3.13 Å long", "line": "⟨011⟩", "glide_plane": "{011}", "defect": "Zr in place of Mo", "series": ["Substitutes for Mo, and its vacancy, at the ⟨100⟩ edge dislocation in Mo, by defect", "Zr in place of Mo at the dislocations of Mo, by dislocation", "Substitutional Zr at the ⟨100⟩ edge dislocation in bcc elements, by host"], "definition": "The defect's energy in the perfect crystal less that at its best place found at the core, each over the same cell without it, so that a positive value means attraction. The defect is defined by the atoms added and removed, and may take any shape.", "cell": "A periodic cell of 588 atoms, 8.9 Å long along the line, has two straight dislocations of opposite sign. Each lies 20 Å from the nearest other, and the cell was strained to cancel its mean normal stresses across the line, which leaves shear stresses of up to 0.5 GPa. One dislocation takes the defect.", "method": "Plane-wave PAW DFT in our DFT code, at 0 K, with no vibrations or spin–orbit coupling. Every run has a cutoff of 330 eV (the middle of its fade, and below the program's default for many elements) and Gaussian smearing of 0.25 eV. PBEsol relaxed the structures, at its own lattice. The values in r²SCAN and RPBE are single points on those, scaled to each one's own volume. Each supercell's energy follows our DFT code's search for lower electronic states, magnetic ones included. The reference is a perfect supercell of 252 atoms with the same length along the line. Forces are under 0.02 eV/Å, with the atoms over 11 Å across the line from the defect held, on a 1×1×2 k-mesh that is shifted by a quarter step. Half-shifted meshes of 2×2×7 and 3×3×7 in the two cells, run from the same moments with no new search, change PBEsol's binding by +0.07 eV, which is added to each method's value. They also decide between places within 0.08 eV.", "search": "At the core the learned potential PET-MAD made 47 relaxations, from unlike sites and from random leaps. DFT relaxed 4 structures: the lowest of those and some sites picked for their strain or bonding. The perfect crystal was searched likewise, with 1 in DFT.", "known_errors": "This kind of calculation narrowly missed its check against measurements. r²SCAN gave 9 of 13 bindings within a factor of 1.5 (median error 18%), while H in Al, N in Fe, O in Ta and Ag in Al were 36 to 70% too weak. Differences between like cases had 13 of 16 signs right, but a median error of 53%, where 50% was allowed. That covers only the hosts Al, Fe, Ni, Cu, Ag, Ta and W. In a test with embedded-atom potentials, this cell bound a vacancy 3% more strongly in W and 0% more strongly in Fe than a cell over twice as wide. In 5 DFT repeats, a line at least half as long again changed the binding by 0.015 eV (3%) on average. In 11 random cases, a search twice as wide and from another seed changed none by over 0.03 eV (3%). On nine bindings in Al, Cu, Mo and W, eight of them in smaller cells, r²SCAN in VASP differed by 0.012 eV (2%) on average, and by at most 0.035 eV (9%). On 27 in Al, Nb and Ta it differed by 0.029 eV (4%) on average, and most for Fe, whose moments differed too: by 0.12 eV (14%) in Ta, and by 0.23 eV in Nb, where our DFT code found no binding. In 58 tests of r²SCAN, PBEsol and RPBE on small cells, these settings gave forces within 0.5% of those at 600 eV with the default cores.", "binding_energy_eV": {"PBEsol": 1.19, "r²SCAN": 1.27, "RPBE": 1.13}, "agreement": "All find attraction. They span 0.14 eV, or 12% of their mean size.", "by_place": {"about": "PBEsol's binding at each unlike place that it relaxed, on the relaxations' mesh, plus the finer meshes' change of the best place's binding. So the other rows can be 0.1 eV off.", "columns": ["x from the core's middle (Å)", "y", "the clean site's volume (% over the crystal's)", "nearest atoms", "binding (eV)"], "rows": [[0.8, 1.0, 23.7, "7 Mo at 2.58–3.19 Å", 1.19], [3.9, -14.6, -0.3, "14 Mo at 2.74–3.16 Å", -0.02, "between the dislocations"], [0.7, -1.0, -6.2, "11 Mo at 2.66–3.31 Å", -0.55]]}, "structures_in_PBEsol": {"about": "Of the main states. Atoms are given in Å from the guest, with z along the line, and at the core y normal to {011}. The crystal's nearest neighbours are 2.71 Å apart. A Löwdin charge depends on its basis, and suits only a comparison of the two places.", "clean_core": {"atoms_unlike_the_crystal's_by_common_neighbour_analysis_in_4.43_ang_of_line": {"other": 12}}, "at_the_core": {"ang_from_the_core's_middle": 1.2, "side": "away from the extra half-plane (stretched)", "clean_site's_Voronoi_volume_percent_over_the_crystal's": 23.7, "nearest_atoms": "7 Mo at 2.58–3.19 Å", "ang_off_its_site": 0.68, "host_atoms_that_moved_over_0.3_bonds": 0, "Lowdin_charge_e": 0.1, "moment_added_to_the_cell_muB": 0.0, "atoms": ["Zr 0.00 0.00 0.00", "Mo 0.06 -2.57 0.00", "Mo -1.76 2.26 0.00", "Mo 1.90 2.24 0.00", "Mo 0.16 2.15 -2.22", "Mo 0.15 2.15 2.22", "Mo -2.22 0.22 2.28", "Mo -2.22 0.22 -2.29", "Mo 2.33 0.14 -2.23", "Mo 2.33 0.14 2.24", "Mo -1.34 -2.19 2.20", "Mo -1.34 -2.19 -2.20", "Mo -2.72 -2.04 0.00", "Mo 1.41 -2.21 -2.22", "Mo 1.41 -2.21 2.22", "Mo 2.83 -2.09 0.00", "Mo -3.79 0.27 0.00", "Mo 3.92 0.22 0.00"]}, "in_the_perfect_crystal": {"nearest_atoms": "14 Mo at 2.76–3.15 Å", "ang_off_its_site": 0.0, "host_atoms_that_moved_over_0.3_bonds": 0, "Lowdin_charge_e": -0.11, "moment_added_to_the_cell_muB": 0.0, "atoms": ["Zr 0.00 0.00 0.00", "Mo 1.59 0.00 -2.25", "Mo -1.59 0.00 -2.25", "Mo 1.59 0.00 2.25", "Mo -1.59 0.00 2.25", "Mo 1.59 -2.25 0.00", "Mo -1.59 -2.25 0.00", "Mo -1.59 2.25 0.00", "Mo 1.59 2.25 0.00", "Mo 0.00 -2.23 -2.22", "Mo 0.00 2.23 2.22", "Mo 0.00 2.23 -2.22", "Mo 0.00 -2.23 2.22", "Mo -3.15 0.00 0.00", "Mo 3.15 0.00 0.00"]}}, "run_times": ["PBEsol relaxation of the host alone in the dipole's cell, with a search for lower electronic states, in our DFT code (588 atoms): 166 s on one H200.", "a search of a defect's sites and shapes, with the learned potential PET-MAD, 2 runs (252 to 588 atoms): 61 to 134 s each on 16 vCPUs (AMD EPYC).", "PBEsol relaxation of the defect in the dipole's cell, with a search for lower electronic states, in our DFT code, 4 runs (588 atoms): 170 to 214 s each on one H200.", "PBEsol single point of the host alone in the dipole's cell, on a finer mesh, in our DFT code (588 atoms): 70 s on one H200.", "PBEsol single point of the defect in the dipole's cell, on a finer mesh, in our DFT code (588 atoms): 69 s on one H200.", "r²SCAN single point of the defect in the dipole's cell, with a search for lower electronic states, in our DFT code (588 atoms): 274 s on one H200.", "r²SCAN single point of the host alone in the dipole's cell, with a search for lower electronic states, in our DFT code (588 atoms): 254 s on one H200.", "RPBE single point of the defect in the dipole's cell, with a search for lower electronic states, in our DFT code (588 atoms): 159 s on one H100.", "RPBE single point of the host alone in the dipole's cell, with a search for lower electronic states, in our DFT code (588 atoms): 136 s on one H200.", "PBEsol relaxation of the host alone in the perfect supercell, with a search for lower electronic states, in our DFT code (252 atoms): 1,207 s on 16 vCPUs (AMD EPYC).", "PBEsol relaxation of the defect in the perfect supercell, with a search for lower electronic states, in our DFT code, which lacked memory, which ended unfinished: 1,292 s on 16 vCPUs (AMD EPYC).", "PBEsol relaxation of the defect in the perfect supercell, with a search for lower electronic states, in our DFT code (252 atoms): 672 s on 32 vCPUs (AMD EPYC).", "PBEsol single point of the host alone in the perfect supercell, on a finer mesh, in our DFT code (252 atoms): 23 s on one H200.", "PBEsol single point of the defect in the perfect supercell, on a finer mesh, in our DFT code (252 atoms): 33 s on one H200.", "r²SCAN single point of the defect in the perfect supercell, with a search for lower electronic states, in our DFT code (252 atoms): 2,099 s on 16 vCPUs (AMD EPYC).", "r²SCAN single point of the host alone in the perfect supercell, with a search for lower electronic states, in our DFT code (252 atoms): 2,073 s on 16 vCPUs (AMD EPYC).", "RPBE single point of the defect in the perfect supercell, with a search for lower electronic states, in our DFT code (252 atoms): 1,215 s on 16 vCPUs (AMD EPYC).", "RPBE single point of the host alone in the perfect supercell, with a search for lower electronic states, in our DFT code (252 atoms): 1,298 s on 16 vCPUs (AMD EPYC)."]}